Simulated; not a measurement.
{"series": "Reactions of Mo(CO)5 in the gas: oxidative addition", "what_changes": "the other molecule", "about": "These values are gathered from the members' own records, and the series may have further members that aren't given here. A pair of members is compared in the methods that have both. The methods disagree on it if two put it in opposite orders, each by more than any stated margin, and it's otherwise too close to tell if one is within that margin. Signs are counted likewise. A percentage is null where the mean size is within the margin. Agreement between methods doesn't show that they're right.", "quantities": [{"quantity": "the reaction's enthalpy at 298 K, in kJ/mol", "methods_and_checks": ["Single points in def2-TZVPD in PySCF, on ωB97X-D3(BJ) structures (or in a few cases ωB97X-V's) that the learned potential OrbMol-v2 proposed, with harmonic thermal terms. Each is one reaction of free molecules in the gas, which was listed by rule, and the pair may react faster in another way. Against measurements on small molecules, ωB97M-V missed three of our five marks. Its reaction enthalpies are off by 7 kJ/mol on average (8%) in 27 cases with no transition metal, which passed, and by 20 (24%) in 14 with one, which missed. Its 16 rates of abstraction are off threefold on average, which passed. Its 12 other rates are off twentyfold, and their changes between like cases by 106%, which missed. The worst are its only two of transition metals: Ti(NMe2)4 with NH3 is ten million times too slow, for no known reason, and Fe(CO)4 with H2, which changes spin, 20,000 times too fast. Its 20 activation energies are off by 7 kJ/mol (42%), which missed. In that order CCSD(T), which lacks that Ti case, is off by 6%, 16%, elevenfold, eightfold and 21%. Four more cases have no calculated rate. Nearly all the rates are of silanes and germanes, and none is of Mo, W, Ru, Rh or Ir, nor of an exchange between centres, a silylation, an addition to an oxo or a transfer of O."], "members": [{"note": "Its own record has doubts.", "ωB97M-V": -54.2, "PW6B95-D3(BJ)": -35.7, "PBE0-D3(BJ)": -34.4, "r²SCAN-D4": -33.2}, {"note": "Its own record has doubts.", "ωB97M-V": 6.5, "PW6B95-D3(BJ)": 28.4, "PBE0-D3(BJ)": 29.4, "r²SCAN-D4": 16.8}, {"note": "Its own record has doubts.", "ωB97M-V": 70.1, "PW6B95-D3(BJ)": 96.8, "PBE0-D3(BJ)": 88.1, "r²SCAN-D4": 90.2}, {"ωB97M-V": -262.6, "PW6B95-D3(BJ)": -235.5, "PBE0-D3(BJ)": -233.6, "r²SCAN-D4": -243.3}, {"note": "Its own record has doubts.", "ωB97M-V": -46.3, "PW6B95-D3(BJ)": -28.2, "PBE0-D3(BJ)": -37.7, "r²SCAN-D4": -30.2}, {"note": "Its own record has doubts.", "ωB97M-V": 15.7, "PW6B95-D3(BJ)": 38.3, "PBE0-D3(BJ)": 39.7, "r²SCAN-D4": 28.1}, {"note": "Its own record has doubts.", "ωB97M-V": -51.1, "PW6B95-D3(BJ)": -31.1, "PBE0-D3(BJ)": -36.3, "r²SCAN-D4": -33.1}, {"note": "Its own record has doubts.", "ωB97M-V": -104.1, "PW6B95-D3(BJ)": -80.6, "PBE0-D3(BJ)": -82.4, "r²SCAN-D4": -78.2}, {"note": "Its own record has doubts.", "ωB97M-V": -84.9, "PW6B95-D3(BJ)": -60.5, "PBE0-D3(BJ)": -61.2, "r²SCAN-D4": -60.6}, {"note": "Its own record has doubts.", "ωB97M-V": -115.0, "PW6B95-D3(BJ)": -94.4, "PBE0-D3(BJ)": -97.7, "r²SCAN-D4": -89.2}, {"note": "Its own record has doubts.", "ωB97M-V": -21.6, "PW6B95-D3(BJ)": -5.7, "PBE0-D3(BJ)": -15.7, "r²SCAN-D4": -10.5}, {"note": "Its own record has doubts.", "ωB97M-V": -74.0, "PW6B95-D3(BJ)": -63.9, "PBE0-D3(BJ)": -66.1, "r²SCAN-D4": -53.2}, {"note": "Its own record has doubts.", "ωB97M-V": -17.4, "PW6B95-D3(BJ)": 0.2, "PBE0-D3(BJ)": -2.0, "r²SCAN-D4": 5.5}, {"note": "Its own record has doubts.", "ωB97M-V": -85.4, "PW6B95-D3(BJ)": -75.3, "PBE0-D3(BJ)": -81.5, "r²SCAN-D4": -71.7}, {"note": "Its own record has doubts.", "ωB97M-V": -30.6, "PW6B95-D3(BJ)": -12.7, "PBE0-D3(BJ)": -24.9, "r²SCAN-D4": -16.3}]}, {"quantity": "the enthalpy of the fastest path's highest saddle over the free reactants at 298 K, in kJ/mol", "methods_and_checks": ["Single points in def2-TZVPD in PySCF, on ωB97X-D3(BJ) structures (or in a few cases ωB97X-V's) that the learned potential OrbMol-v2 proposed, with harmonic thermal terms. Each is one reaction of free molecules in the gas, which was listed by rule, and the pair may react faster in another way. Against measurements on small molecules, ωB97M-V missed three of our five marks. Its reaction enthalpies are off by 7 kJ/mol on average (8%) in 27 cases with no transition metal, which passed, and by 20 (24%) in 14 with one, which missed. Its 16 rates of abstraction are off threefold on average, which passed. Its 12 other rates are off twentyfold, and their changes between like cases by 106%, which missed. The worst are its only two of transition metals: Ti(NMe2)4 with NH3 is ten million times too slow, for no known reason, and Fe(CO)4 with H2, which changes spin, 20,000 times too fast. Its 20 activation energies are off by 7 kJ/mol (42%), which missed. In that order CCSD(T), which lacks that Ti case, is off by 6%, 16%, elevenfold, eightfold and 21%. Four more cases have no calculated rate. Nearly all the rates are of silanes and germanes, and none is of Mo, W, Ru, Rh or Ir, nor of an exchange between centres, a silylation, an addition to an oxo or a transfer of O."], "members": [{"member": "Mo(CO)5 + CH3CH2I → Mo(C2H5)I(CO)5", "note": "Its own record has doubts.", "ωB97M-V": 67.2, "PW6B95-D3(BJ)": 50.6, "PBE0-D3(BJ)": 55.0, "r²SCAN-D4": 51.4}, {"member": "Mo(CO)5 + CH3OH → MoH(CH3O)(CO)5", "note": "Its own record has doubts.", "ωB97M-V": 93.3, "PW6B95-D3(BJ)": 105.1, "PBE0-D3(BJ)": 102.5, "r²SCAN-D4": 84.8}, {"member": "Mo(CO)5 + CH4 → MoH(CH3)(CO)5", "note": "Its own record has doubts.", "ωB97M-V": 94.1, "PW6B95-D3(BJ)": 113.3, "PBE0-D3(BJ)": 106.2, "r²SCAN-D4": 106.6}, {"member": "Mo(CO)5 + H2O → MoH(OH)(CO)5", "note": "Its own record has doubts.", "ωB97M-V": 101.7, "PW6B95-D3(BJ)": 113.1, "PBE0-D3(BJ)": 110.8, "r²SCAN-D4": 94.2}, {"member": "Mo(CO)5 + H2S → MoH(SH)(CO)5", "note": "Its own record has doubts.", "ωB97M-V": -4.5, "PW6B95-D3(BJ)": 4.8, "PBE0-D3(BJ)": -2.1, "r²SCAN-D4": -2.5}, {"member": "Mo(CO)5 + HBr → MoHBr(CO)5", "note": "Its own record has doubts.", "ωB97M-V": -40.6, "PW6B95-D3(BJ)": -34.3, "PBE0-D3(BJ)": -39.4, "r²SCAN-D4": -40.7}, {"member": "Mo(CO)5 + HCl → MoHCl(CO)5", "note": "Its own record has doubts.", "ωB97M-V": -11.8, "PW6B95-D3(BJ)": -3.0, "PBE0-D3(BJ)": -7.7, "r²SCAN-D4": -12.5}, {"member": "Mo(CO)5 + PH3 → MoH(PH2)(CO)5", "note": "Its own record has doubts.", "ωB97M-V": -6.3, "PW6B95-D3(BJ)": 8.6, "PBE0-D3(BJ)": -0.1, "r²SCAN-D4": 5.2}, {"member": "Mo(CO)5 + Si2H6 → Mo(SiH3)2(CO)5", "note": "Its own record has doubts.", "ωB97M-V": -15.6, "PW6B95-D3(BJ)": -21.2, "PBE0-D3(BJ)": -19.5, "r²SCAN-D4": -13.2}, {"member": "Mo(CO)5 + SiH2Cl2 → Mo(SiH2Cl)Cl(CO)5", "note": "Its own record has doubts.", "ωB97M-V": 8.6, "PW6B95-D3(BJ)": 7.9, "PBE0-D3(BJ)": 10.0, "r²SCAN-D4": 13.3}, {"member": "Mo(CO)5 + SiH4 → MoH(SiH3)(CO)5", "note": "Its own record has doubts.", "ωB97M-V": 14.0, "PW6B95-D3(BJ)": 35.8, "PBE0-D3(BJ)": 20.5, "r²SCAN-D4": 28.0}], "agreement": {"margin": 4.0, "all methods": {"on_each_member's_sign": {"agree": 8, "disagree": 2, "too_close_to_tell": 1}, "on_each_pair's_order": {"agree": 49, "disagree": 1, "too_close_to_tell": 5}}, "PW6B95-D3(BJ) against ωB97M-V": {"on_each_member's_sign": {"agree": 8, "disagree": 2, "too_close_to_tell": 1}, "on_each_pair's_order": {"agree": 49, "disagree": 0, "too_close_to_tell": 6}, "mean_difference": 7.33, "mean_absolute_difference_as_percent_of_the_mean_size": 27.6, "mean_absolute_difference_in_changes_between_members_as_percent_of_their_mean_size": 21.6}, "PBE0-D3(BJ) against ωB97M-V": {"on_each_member's_sign": {"agree": 9, "disagree": 0, "too_close_to_tell": 2}, "on_each_pair's_order": {"agree": 52, "disagree": 0, "too_close_to_tell": 3}, "mean_difference": 3.28, "mean_absolute_difference_as_percent_of_the_mean_size": 14.9, "mean_absolute_difference_in_changes_between_members_as_percent_of_their_mean_size": 13.0}, "r²SCAN-D4 against ωB97M-V": {"on_each_member's_sign": {"agree": 9, "disagree": 1, "too_close_to_tell": 1}, "on_each_pair's_order": {"agree": 51, "disagree": 1, "too_close_to_tell": 3}, "mean_difference": 1.32, "mean_absolute_difference_as_percent_of_the_mean_size": 17.4, "mean_absolute_difference_in_changes_between_members_as_percent_of_their_mean_size": 18.6}}}]}